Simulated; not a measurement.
{"property": "local vibrational modes of a defect", "host": "4H-SiC", "formula": "SiC", "defect": "Ti on a site of Si paired with an interstitial O", "symbol": "Ti_Si–O_i", "charge": "0", "space_group_of_the_host": "P6_3mc", "series": ["Local modes of an interstitial O paired with another defect, in 4H-SiC", "Local modes of Ti_Si–O_i in 4H-SiC, by charge", "Local modes of Ti_Si–O_i(0) across hosts"], "method": "Every value is calculated by DFT, and not measured, in the plane-wave PAW program VASP 6.6.1, and is in the meta-GGA r²SCAN unless it's under another method's name. The cell has 96 sites, on the lattice of r²SCAN in our DFT code, with one mean-value k-point, a cutoff of 500 eV and the PAW files C_GW_new, O_GW_new, Si and Ti_sv_GW. Each run began with a rough one in PBEsol. The form and spin that it starts from were the lowest at this charge in HSE06, in a search of many sites, shapes and spins in our DFT code, on an earlier build, in which this charge is stable for some Fermi levels. That leaves out states whose carrier spreads into the host's bands. Such a search misses a lower form in about 4% of cases. r²SCAN relaxed that start, and moved the light atom (O#1) by ±0.02 Å along three axes. The other force constants began as the perfect supercell's in r²SCAN, with guessed springs for new bonds. Those that a local mode needs were then calculated, by further moves along it, until at least 95% of it lay along calculated moves. That analysis is by our own code. To compare methods, the screened hybrid HSE06 and the GGAs PBEsol and RPBE were each set to relax the defect in that cell, and to move it there along the highest of those modes, up to three (only the highest of a degenerate set), allowing for a small change in their shape. All keep that one lattice. Each method's own would change its values. There is no dispersion term, spin–orbit coupling, temperature or zero-point expansion of the lattice.", "lab_check": "For modes of heavier atoms, r²SCAN passed a check against 45 measured lines in semiconductors, with none in an oxide. It found no mode for one. Its harmonic values of the rest were 2.0% off on average and 9% at worst, and its changes between defects in one host were 8% off, with the right sign in 269 of the 270 that were over 3%. HSE06 was about 2% off, and PBEsol and RPBE 3 to 4% too low. Over both H and heavier atoms, 45 isotope shifts were 4.6% off. Most of the measured lines were read in abstracts, reviews and tables, and no mode in a gap of the host's bands was among them.", "known_error": "In 95 defects in oxides, nitrides and other crystals with wide gaps, a cell of about twice this size changed local modes by 0.5% on average and 2.6% at most, but for one that relaxed otherwise. A 2×2×2 k-mesh changed those of about 120 defects by 0.2% on average and 3% at most. Harder PAW files at 950 eV changed 115 defects' modes by 0.5% on average and 7% at most. Moving every atom changed three defects' by at most 0.2%. A mode near a band's edge can count as local in one cell and not in another, and one can be missed if it's weakly localised, above all in a gap, or if it lies mostly on a displaced neighbour. Under 1,000 cm⁻¹ HSE06's values, which come from its forces, are now and then rough. ", "definitions": "A local mode here lies outside the perfect crystal's phonon bands (over 1% above their top, or in a gap and 2.5% clear of them), and has at least 30% of its kinetic energy on the light atoms and their neighbours. The defect's other atoms may have modes of their own, which are given apart, and only where they were calculated and lie over 2% above the bands. The point group is that of the atoms within about 3 Å of the defect, to 0.05 Å. Modes that it makes degenerate are given as one, at their mean, since the cell's shape and its k-points can split them, and can lower the point group too. Wavenumbers are harmonic unless they're called anharmonic, and are for each element's commonest isotope. Whether a mode shows in infrared absorption or Raman scattering isn't calculated. A light atom's force constants and own wavenumbers are with every other atom held, along its three principal axes, and aren't lines of a spectrum. Its quartiles are those of the wavenumbers among which its kinetic energy along that axis is shared once all atoms move. Inside the host's bands these are rough, since they rest mostly on the perfect crystal's force constants, and are no sharp lines. A small v is a vacancy.", "notes": ["In the search r²SCAN preferred a somewhat different structure, so in r²SCAN this one may be metastable."], "structure_in_r²SCAN": {"shape": "One O lies 0.90 Å from a 4-fold site of C, with 1 C at 1.40 Å, 1 Si at 1.62 Å and 1 Ti at 1.90 Å. One Ti lies on a 4-fold site of Si, with 1 O at 1.90 Å and 4 C at 2.01 to 2.04 Å. Those two atoms are 1.90 Å apart. Of the host's other atoms, these have drawn apart: Si–C from 1.90 to 2.77 Å.", "point_group": "Cs", "atoms_Å": {"O#1": "0.000 0.000 0.000", "C#2": "0.612 0.367 1.206", "Si#3": "0.385 0.234 -1.554", "Ti#4": "-1.147 -0.649 1.368", "Si#5": "2.097 -0.637 1.484", "Si#6": "0.479 2.155 1.479"}, "largest_force_left_eV/Å": 0.003}, "electrons_in_r²SCAN": {"net_spin_μB": 0, "least_gap_within_one_spin_at_the_k_point_eV": 2.84, "energies_of_other_net_spins_above_it_unrelaxed_eV": {"2 μB": 2.75}}, "top_of_the_host's_phonon_bands_in_r²SCAN": "956 cm⁻¹, from the force constants of a perfect cell of 160 sites. Those lack the long-range field of the longest longitudinal optical waves, which may lie higher, or in a gap. Without that field a gap among the optical bands can also close, and a mode in it then isn't listed.", "local_modes": [{"r²SCAN_wavenumber_cm⁻¹": 1231, "degeneracy": 1, "lies": "29% above the host's phonon bands", "motion": "O#1 moves to and fro between C#2 and Si#3, lengthening one distance as it shortens the other: an asymmetric stretch.", "shares_of_its_kinetic_energy": {"O#1": 0.56, "C#2": 0.38, "Si#3": 0.03}, "moves_for_a_longest_of_1": {"O#1": "-0.15 -0.09 -0.98", "C#2": "0.54 0.33 0.71", "Si#3": "-0.07 -0.04 0.16", "Ti#4": "-0.04 -0.02 0.02", "Si#6": "0.00 -0.05 0.01"}, "changes_of_bonds_with_those_moves": {"O#1–C#2": 1.87, "O#1–Si#3": -1.07, "O#1–Ti#4": 0.64}, "direction_of_O#1's_move": "10° from the c axis", "isotopes_in_r²SCAN": [{"change": "¹⁸O in place of ¹⁶O at O#1", "wavenumber_cm⁻¹": 1194, "shift_cm⁻¹": -38.0}, {"change": "¹³C in place of ¹²C at C#2", "wavenumber_cm⁻¹": 1214, "shift_cm⁻¹": -17.4}], "by_method_cm⁻¹": {"r²SCAN": 1231, "HSE06": 1269, "PBEsol": 1218, "RPBE": 1202}, "methods'_range_as_%_of_their_mean": 5.4}, {"r²SCAN_wavenumber_cm⁻¹": 681, "degeneracy": 1, "lies": "in the gap between the host's phonon bands, from 627 to 740 cm⁻¹", "shares_of_its_kinetic_energy": {"C#2": 0.43, "O#1": 0.18, "Ti#4": 0.11, "Si#6": 0.07, "Si#5": 0.06}, "moves_for_a_longest_of_1": {"O#1": "0.47 0.27 0.14", "C#2": "0.72 0.44 -0.53", "Si#3": "-0.05 -0.03 0.12", "Ti#4": "-0.21 -0.12 0.09", "Si#5": "-0.24 0.06 -0.03", "Si#6": "-0.06 -0.25 -0.04"}, "changes_of_bonds_with_those_moves": {"O#1–C#2": -0.43, "O#1–Si#3": -0.15, "O#1–Ti#4": 0.5}, "isotopes_in_r²SCAN": [{"change": "¹⁸O in place of ¹⁶O at O#1", "wavenumber_cm⁻¹": 674, "shift_cm⁻¹": -6.8}, {"change": "¹³C in place of ¹²C at C#2", "wavenumber_cm⁻¹": 670, "shift_cm⁻¹": -11.1}], "by_method_cm⁻¹": {"r²SCAN": 681, "HSE06": 690, "PBEsol": 667, "RPBE": 667}, "methods'_range_as_%_of_their_mean": 3.4}], "light_atoms_in_r²SCAN": [{"atom": "O#1", "neighbours_Å": {"C#2": 1.402, "Si#3": 1.618, "Ti#4": 1.9}, "principal_axes": [{"axis": "0.02 0.01 1.00", "force_constant_eV/Å²": 61.5, "own_wavenumber_cm⁻¹": 1022, "quartiles_cm⁻¹": [840, 1230, 1230]}, {"axis": "0.86 0.51 -0.03", "force_constant_eV/Å²": 23.1, "own_wavenumber_cm⁻¹": 627, "quartiles_cm⁻¹": [380, 550, 760]}, {"axis": "-0.51 0.86 0.00", "force_constant_eV/Å²": 3.8, "own_wavenumber_cm⁻¹": 254, "quartiles_cm⁻¹": [170, 170, 260]}]}], "bonds_by_method_Å": {"O#1–C#2": {"r²SCAN": 1.402, "HSE06": 1.391, "PBEsol": 1.398, "RPBE": 1.408}}, "host_crystal": {"primitive_cell_Å": ["3.0779 0.0000 0.0000", "-1.5390 2.6655 0.0000", "0.0000 0.0000 10.0772"], "supercell_matrices": {"96 sites": [[4, 2, 0], [-2, 2, 0], [1, 2, 1]]}}, "run_times": ["r²SCAN relaxation, force constants and local modes, in VASP, in the small cell (97 atoms): 1,290 s on 16 vCPUs (AMD EPYC).", "HSE06 relaxation and displacements, in VASP, in the small cell (97 atoms): 1,818 s on 32 vCPUs (AMD EPYC).", "PBEsol relaxation and displacements, in VASP, in the small cell (97 atoms): 270 s on 16 vCPUs (AMD EPYC).", "RPBE relaxation and displacements, in VASP, in the small cell (97 atoms): 288 s on 16 vCPUs (Intel Xeon).", "r²SCAN single point at another spin, in VASP, in the small cell (97 atoms): 191 s on 16 vCPUs (AMD EPYC)."]}